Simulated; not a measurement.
{"property": "local vibrational modes of a defect", "host": "4H-SiC", "formula": "SiC", "defect": "Cl on a site of C", "symbol": "Cl_C", "charge": "-1", "space_group_of_the_host": "P6_3mc", "series": ["Local modes of an atom on a site of C in 4H-SiC", "Local modes of Cl_C in 4H-SiC, by charge", "Local modes of Cl_C(-1) across hosts"], "method": "Every value is calculated by DFT, and not measured, in the plane-wave PAW program VASP 6.6.1, and is in the meta-GGA r²SCAN unless it's under another method's name. The cell has 96 sites, on the lattice of r²SCAN in our DFT code, with one mean-value k-point, a cutoff of 500 eV and the PAW files C_GW_new, Cl_GW and Si. Its charge has a uniform background, and its forces no correction for that. Each run began with a rough one in PBEsol, from neutral atoms, whose mismatch in charge can set off a BRMIX warning there. The form and spin that it starts from were the lowest at this charge in HSE06, in a search of many sites, shapes and spins in our DFT code, on an earlier build, in which this charge is stable for some Fermi levels. That leaves out states whose carrier spreads into the host's bands. Such a search misses a lower form in about 4% of cases. r²SCAN relaxed that start, and moved the light atom (Cl#1) by ±0.02 Å along three axes. The other force constants began as the perfect supercell's in r²SCAN, with guessed springs for new bonds. Those that a local mode needs were then calculated, by further moves along it, until at least 95% of it lay along calculated moves. That analysis is by our own code. To compare methods, the screened hybrid HSE06 and the GGAs PBEsol and RPBE were each set to relax the defect in that cell, and to move one light atom there along its stiffest axis. All keep that one lattice. Each method's own would change its values. There is no dispersion term, spin–orbit coupling, temperature or zero-point expansion of the lattice.", "lab_check": "For modes of heavier atoms, r²SCAN passed a check against 45 measured lines in semiconductors, with none in an oxide. It found no mode for one. Its harmonic values of the rest were 2.0% off on average and 9% at worst, and its changes between defects in one host were 8% off, with the right sign in 269 of the 270 that were over 3%. HSE06 was about 2% off, and PBEsol and RPBE 3 to 4% too low. Over both H and heavier atoms, 45 isotope shifts were 4.6% off. Most of the measured lines were read in abstracts, reviews and tables, and no mode in a gap of the host's bands was among them.", "known_error": "In 95 defects in oxides, nitrides and other crystals with wide gaps, a cell of about twice this size changed local modes by 0.5% on average and 2.6% at most, but for one that relaxed otherwise. A 2×2×2 k-mesh changed those of about 120 defects by 0.2% on average and 3% at most. Harder PAW files at 950 eV changed 115 defects' modes by 0.5% on average and 7% at most. Moving every atom changed three defects' by at most 0.2%. A mode near a band's edge can count as local in one cell and not in another, and one can be missed if it's weakly localised, above all in a gap, or if it lies mostly on a displaced neighbour. Under 1,000 cm⁻¹ HSE06's values, which come from its forces, are now and then rough. ", "definitions": "A local mode here lies outside the perfect crystal's phonon bands (over 1% above their top, or in a gap and 2.5% clear of them), and has at least 30% of its kinetic energy on the light atoms and their neighbours. The defect's other atoms may have modes of their own, which are given apart, and only where they were calculated and lie over 2% above the bands. The point group is that of the atoms within about 3 Å of the defect, to 0.05 Å. Modes that it makes degenerate are given as one, at their mean, since the cell's shape and its k-points can split them, and can lower the point group too. Wavenumbers are harmonic unless they're called anharmonic, and are for each element's commonest isotope. Whether a mode shows in infrared absorption or Raman scattering isn't calculated. A light atom's force constants and own wavenumbers are with every other atom held, along its three principal axes, and aren't lines of a spectrum. Its quartiles are those of the wavenumbers among which its kinetic energy along that axis is shared once all atoms move. Inside the host's bands these are rough, since they rest mostly on the perfect crystal's force constants, and are no sharp lines. A small v is a vacancy.", "notes": ["PBEsol has no values, as by our test it relaxed to another structure, or put the unpaired electrons elsewhere.", "RPBE has no values, as by our test it relaxed to another structure, or put the unpaired electrons elsewhere."], "structure_in_r²SCAN": {"shape": "One Cl lies on a 4-fold site of C, with 4 Si at 2.20 to 2.63 Å. Of the host's other atoms, these have drawn together: Si–Si from 3.08 to 2.52 Å, Si–Si from 3.08 to 2.48 Å, Si–Si from 3.08 to 2.49 Å, Si–Si from 3.08 to 2.48 Å and Si–Si from 3.08 to 2.51 Å, and 1 more pairs.", "point_group": "Cs", "atoms_Å": {"Cl#1": "0.000 0.000 0.000", "Si#2": "-1.796 -1.043 0.729", "Si#3": "0.009 2.081 0.719", "Si#4": "2.117 -1.216 0.865", "Si#5": "0.006 0.001 -2.630"}, "largest_force_left_eV/Å": 0.008}, "electrons_in_r²SCAN": {"net_spin_μB": 0, "least_gap_within_one_spin_at_the_k_point_eV": 0.97, "energies_of_other_net_spins_above_it_unrelaxed_eV": {"2 μB": 0.79}}, "top_of_the_host's_phonon_bands_in_r²SCAN": "956 cm⁻¹, from the force constants of a perfect cell of 160 sites. Those lack the long-range field of the longest longitudinal optical waves, which may lie higher, or in a gap. Without that field a gap among the optical bands can also close, and a mode in it then isn't listed.", "local_modes": "In r²SCAN none was found about Cl#1, whose motion is shared among the host's own modes, or only weakly localised.", "light_atoms_in_r²SCAN": [{"atom": "Cl#1", "neighbours_Å": {"Si#2": 2.201, "Si#3": 2.202, "Si#4": 2.59, "Si#5": 2.63}, "principal_axes": [{"axis": "-0.41 -0.91 -0.09", "force_constant_eV/Å²": 11.8, "own_wavenumber_cm⁻¹": 303, "quartiles_cm⁻¹": [250, 270, 350]}, {"axis": "0.73 -0.26 -0.64", "force_constant_eV/Å²": 11.1, "own_wavenumber_cm⁻¹": 294, "quartiles_cm⁻¹": [230, 270, 320]}, {"axis": "0.55 -0.33 0.77", "force_constant_eV/Å²": 7.11, "own_wavenumber_cm⁻¹": 235, "quartiles_cm⁻¹": [220, 220, 250]}]}], "own_wavenumber_of_Cl#1_along_its_stiffest_axis": {"by_method_cm⁻¹": {"r²SCAN": 303, "HSE06": 305}, "methods'_range_as_%_of_their_mean": 0.8}, "bonds_by_method_Å": {"mean from Cl#1 to Si#2 and Si#3": {"r²SCAN": 2.201, "HSE06": 2.198}}, "host_crystal": {"primitive_cell_Å": ["3.0779 0.0000 0.0000", "-1.5390 2.6655 0.0000", "0.0000 0.0000 10.0772"], "supercell_matrices": {"96 sites": [[4, 2, 0], [-2, 2, 0], [1, 2, 1]]}}, "run_times": ["r²SCAN relaxation, force constants and local modes, in VASP, in the small cell (96 atoms): 688 s on 16 vCPUs (Intel Xeon).", "HSE06 relaxation and displacements, in VASP, in the small cell (96 atoms): 655 s on 32 vCPUs (AMD EPYC).", "PBEsol relaxation and displacements, in VASP, in the small cell (96 atoms): 227 s on 16 vCPUs (AMD EPYC).", "RPBE relaxation and displacements, in VASP, in the small cell (96 atoms): 503 s on 16 vCPUs (AMD EPYC).", "r²SCAN single point at another spin, in VASP, in the small cell (96 atoms): 156 s on 16 vCPUs (AMD EPYC)."]}